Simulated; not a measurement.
{"series": "Local modes of S_O–v_Zn in wurtzite ZnO, by charge", "what_changes": "the charge", "about": "These values are gathered from the members' own records, and the series may have further members that aren't given here. A pair of members is compared in the methods that have both. The methods disagree on it if two put it in opposite orders, each by more than any stated margin, and it's otherwise too close to tell if one is within that margin. Signs are counted likewise. A percentage is null where the mean size is within the margin. Agreement between methods doesn't show that they're right.", "quantities": [{"quantity": "the harmonic wavenumber of the highest local vibrational mode of the defect's light atoms and their neighbours, in cm⁻¹", "methods_and_checks": ["Plane-wave PAW DFT in VASP, by finite displacements, in cells of 64 to 224 sites. Each method relaxes the defect itself, on one fixed lattice. A mode counts as local only outside the host's phonon bands, so a defect with none may still vibrate faster than one whose mode lies in a gap between them. Another method's value is for the mode that is highest in r²SCAN, though it may not be that method's own highest. It's r²SCAN's value times their ratio, which may be from a smaller cell or fewer k-points. A small v is a vacancy. For modes of heavier atoms, r²SCAN passed a check against 45 measured lines in semiconductors, with none in an oxide. It found no mode for one. Its harmonic values of the rest were 2.0% off on average and 9% at worst, and its changes between defects in one host were 8% off, with the right sign in 269 of the 270 that were over 3%. HSE06 was about 2% off, and PBEsol and RPBE 3 to 4% too low."], "members": [{"member": "-2", "note": "In r²SCAN it lies in the gap between the host's phonon bands, from 269 to 379 cm⁻¹. The light atom with the largest share is S (67%), which is nearest to Zn at 2.23 Å and Zn at 2.24 Å. The defect has another mode, which lies higher and above the bands, but has no value here.", "r²SCAN": 353.0, "HSE06": 353.0, "PBEsol": 339.0, "RPBE": 350.0}, {"member": "0", "note": "In r²SCAN it lies 2% above the host's phonon bands, but so near them that the longest longitudinal optical waves, which the cell lacks, may reach it. The light atom with the largest share is S (20%), which is nearest to O at 1.75 Å and Zn at 2.35 Å. The defect has another mode, which lies higher and above the bands, but has no value here.", "r²SCAN": 597.0, "PBEsol": 581.0, "RPBE": 568.0}], "agreement": {"margin": 10.0, "all methods": {"on_each_member's_sign": {"agree": 2, "disagree": 0}, "on_each_pair's_order": {"agree": 1, "disagree": 0}}, "PBEsol against r²SCAN": {"on_each_member's_sign": {"agree": 2, "disagree": 0}, "on_each_pair's_order": {"agree": 1, "disagree": 0}, "mean_difference": -15.0, "mean_absolute_difference_as_percent_of_the_mean_size": 3.2, "mean_absolute_difference_in_changes_between_members_as_percent_of_their_mean_size": 0.8}, "RPBE against r²SCAN": {"on_each_member's_sign": {"agree": 2, "disagree": 0}, "on_each_pair's_order": {"agree": 1, "disagree": 0}, "mean_difference": -16.0, "mean_absolute_difference_as_percent_of_the_mean_size": 3.4, "mean_absolute_difference_in_changes_between_members_as_percent_of_their_mean_size": 10.7}}}]}